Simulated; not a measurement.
{"property": "how strain changes a point defect's energies", "host": "zinc-blende BN", "formula": "BN", "defect": "C on a site of B paired with an interstitial H", "symbol": "C_B–H_i", "method": "Plane-wave PAW DFT, in a supercell of 256 sites with one k-point away from Γ, Gaussian smearing of 0.01 eV and no symmetry, at 0 K and without vibrations, dispersion or spin–orbit coupling. Each charge starts from its own lowest site, structure and spin, which a search of many sites, rebonded shapes and random moves had found in r²SCAN and HSE06, without strain and with an older build. HSE06 relaxed the atoms to 0.005 eV/Å without strain, and to 0.01 at each strain of the series. DD-r²SCAN and r²SCAN each moved the atoms again, without strain. Each method has its own lattice and elastic constants, and its cutoff's middle is 510 eV in HSE06, 570 eV in DD-r²SCAN and 570 eV in r²SCAN. DD-r²SCAN is a dielectric-dependent global hybrid on r²SCAN, whose 22.4% of exact exchange is the inverse of r²SCAN's optical permittivity. G₀W₀ gives only the slope of the host's gap, on r²SCAN's orbitals and lattice and among 6×6×6 k-points. Each relaxed cell was searched for lower electronic states, with an open shell's net spin held. A strained one starts from the unstrained structure and magnetic order, so another form may come lower under strain. Dipoles come from the stress less the perfect supercell's, averaged over the defect's own symmetry. Charged formation energies have Kumagai and Oba's correction, with r²SCAN's static permittivity and its slope in the strain. Their dipoles take the band edge's own slope, in place of the program's estimated offset.", "known_error": "Against measurements, and as a share of their mean size, HSE06 missed the volumes of 12 dopants in Si, Ge, GaAs and diamond by 20% on average, the pressure shifts of 16 levels in Si, Ge, GaAs and InP by 19%, and the traceless dipoles of 6 defects in Si and diamond by 26%, with every clear sign right. Most of those levels' shifts are largely the band's own. No other host was checked, and so no oxide or nitride.", "definitions": "Strain and stress are positive in tension. The conventional cell's a lies along x and its b in the plane of x and y, and tensors are listed as xx, yy, zz, yz, xz and xy. The elastic dipole is minus the formation energy's slope in the strain, with the atoms' chemical potentials fixed. The relaxation volume is that energy's slope in the pressure, where 1 Å³ is 6.24 meV/GPa. It's the crystal's change of volume at a fixed number of sites. An atom's listed neighbours are only its nearest, and may leave out bonds that are over about a tenth longer. A charged defect's values depend on where its electrons go, and have the Fermi level tied to the valence band's top unless they name the conduction band. Where a strain splits either edge, dipoles and slopes take its mean, while the series takes the highest valence state and the lowest conduction one. Under biaxial strain the crystal is a film on the named plane with a free face, and under uniaxial stress a bar along the named direction with free sides, both by linear elasticity. Slopes are for the printed orientation under each equivalent plane or direction. The series takes at each sign the one that lowers the energy most, as if the defect could turn. Each charge is oriented and turned by itself, so the difference of two charges' printed slopes needn't be a level's.", "notes": ["By the search it can also take the charge +2, at which it wasn't strained."], "host_crystal": {"space_group": "F-43m", "a_b_c_Å": {"HSE06": [3.596, 3.596, 3.596], "DD-r²SCAN": [3.592, 3.592, 3.592], "r²SCAN": [3.61, 3.61, 3.61]}, "volume_per_atom_Å3": {"HSE06": 5.81, "DD-r²SCAN": 5.79, "r²SCAN": 5.88}, "bulk_modulus_GPa": {"HSE06": 404, "DD-r²SCAN": 411, "r²SCAN": 390}, "elastic_constants_in_HSE06_GPa": {"C11": 841, "C12": 186, "C44": 482}, "band_gap_eV": {"HSE06": 5.8, "DD-r²SCAN": 6.7, "r²SCAN": 5.0}, "gap_under_pressure_meV_per_GPa": {"HSE06": 3.3, "DD-r²SCAN": 3.8, "r²SCAN": 3.3, "G₀W₀": 5.0}, "dipole_to_add_per_unit_charge_for_the_conduction_band_in_HSE06_eV": [1.3, 1.3, 1.3, 0.0, 0.0, 0.0]}, "states": [{"charge": 1, "net_spin_μB": 1, "structure_in_HSE06": {"point_group_within_0.04_Å": "3m", "in_words": "One H lies between the sites, with 1 N at 1.03 Å and 1 C at 1.26 Å. One C has 1 H at 1.26 Å and 3 N at 1.44 Å, and lies 0.42 Å from a site of B, which in the perfect crystal has 4 neighbours at a mean 1.56 Å. The host's other largest moves are N by 0.32 Å. The largest moments, in μB, are 0.41 on C and 0.19 on N.", "nearest_atoms_Å": ["H 0.36 -0.36 0.36", "C -0.36 0.36 -0.36", "N 0.96 -0.96 0.96", "N -1.05 1.05 0.70", "N -1.05 -0.70 -1.05", "N 0.70 1.05 -1.05"]}, "Bader_charges_and_volumes_in_HSE06": "H +0.34 e and 1.3 Å³; C +0.88 e and 4.4 Å³; the perfect host's B +2.24 e and 1.5 Å³; the perfect host's N -2.24 e and 10.1 Å³", "elastic_dipole_eV": {"HSE06": [10.5, 10.5, 10.5, -10.2, 10.2, -10.2], "DD-r²SCAN": [10.6, 10.6, 10.6, -10.4, 10.4, -10.4], "r²SCAN": [10.5, 10.5, 10.5, -10.0, 10.0, -10.0]}, "relaxation_volume_Å3": {"HSE06": 4.2, "DD-r²SCAN": 4.1, "r²SCAN": 4.3}, "relaxation_volume_with_the_Fermi_level_at_the_conduction_band_Å3": {"HSE06": 4.7, "DD-r²SCAN": 4.7, "r²SCAN": 4.9}, "slopes_of_the_formation_energy": {"meV_per_%_of_biaxial_strain": {"(0 0 1), (0 1 0), (1 0 0)": {"HSE06": -164, "DD-r²SCAN": -166, "r²SCAN": -166}}, "meV_per_%_of_strain_under_uniaxial_stress": {"[1 1 0], [1 0 -1], [0 1 1]": {"HSE06": 18, "DD-r²SCAN": 19, "r²SCAN": 16}, "[1 -1 0], [0 1 -1], [1 0 1]": {"HSE06": -183, "DD-r²SCAN": -187, "r²SCAN": -183}}}}, {"charge": 0, "net_spin_μB": 0, "structure_in_HSE06": {"point_group_within_0.04_Å": "3m", "in_words": "One C has 1 H at 1.07 Å and 3 N at 1.47 Å, and lies 0.38 Å from a site of B, which in the perfect crystal has 4 neighbours at a mean 1.56 Å. One H lies between the sites, with 1 C at 1.07 Å and 1 N at 1.26 Å. The host's other largest moves are N by 0.41 Å.", "nearest_atoms_Å": ["C 0.31 -0.31 -0.31", "H -0.31 0.31 0.31", "N -1.04 1.04 1.04", "N -0.73 -1.04 -1.05", "N 1.04 0.73 -1.05", "N 1.04 -1.05 0.73"]}, "Bader_charges_and_volumes_in_HSE06": "C +0.66 e and 4.7 Å³; H +0.35 e and 1.3 Å³", "elastic_dipole_eV": {"HSE06": [12.0, 12.0, 12.0, 12.9, -12.9, -12.9], "DD-r²SCAN": [12.3, 12.3, 12.3, 13.3, -13.3, -13.3], "r²SCAN": [12.0, 12.0, 12.0, 12.8, -12.8, -12.8]}, "relaxation_volume_Å3": {"HSE06": 4.8, "DD-r²SCAN": 4.8, "r²SCAN": 4.9}, "slopes_of_the_formation_energy": {"meV_per_%_of_biaxial_strain": {"(0 0 1), (0 1 0), (1 0 0)": {"HSE06": -188, "DD-r²SCAN": -193, "r²SCAN": -189}}, "meV_per_%_of_strain_under_uniaxial_stress": {"[1 1 0], [0 1 -1], [1 0 1]": {"HSE06": 33, "DD-r²SCAN": 34, "r²SCAN": 32}, "[1 -1 0], [1 0 -1], [0 1 1]": {"HSE06": -223, "DD-r²SCAN": -229, "r²SCAN": -222}}}}, {"charge": -2, "net_spin_μB": 0, "structure_in_HSE06": {"point_group_within_0.04_Å": "m", "in_words": "One H has 1 C at 1.03 Å, and lies 0.38 Å from a site of B, which in the perfect crystal has 4 neighbours at a mean 1.56 Å. One C has 1 H at 1.03 Å, 2 N at 1.46 Å and 1 B at 1.58 Å, and lies 0.66 Å from a site of B, which in the perfect crystal has 4 neighbours at a mean 1.56 Å. The host's other largest moves are B by 0.67 Å and N by 0.43 Å.", "nearest_atoms_Å": ["H 0.46 -0.17 0.17", "C -0.46 0.17 -0.17", "N -1.00 0.83 1.01", "N -1.00 -1.01 -0.83", "B -0.13 1.27 -1.27", "N 1.29 1.02 -1.02"]}, "Bader_charges_and_volumes_in_HSE06": "H +0.19 e and 1.8 Å³; C -0.03 e and 5.5 Å³", "elastic_dipole_eV": {"HSE06": [42.7, 18.9, 18.9, -12.0, -6.1, 6.1], "DD-r²SCAN": [43.9, 19.4, 19.4, -12.4, -6.4, 6.4], "r²SCAN": [42.6, 18.7, 18.7, -12.0, -6.2, 6.2]}, "relaxation_volume_Å3": {"HSE06": 10.6, "DD-r²SCAN": 10.8, "r²SCAN": 10.9}, "relaxation_volume_with_the_Fermi_level_at_the_conduction_band_Å3": {"HSE06": 9.6, "DD-r²SCAN": 9.5, "r²SCAN": 9.9}, "slopes_of_the_formation_energy": {"meV_per_%_of_biaxial_strain": {"(0 0 1), (0 1 0)": {"HSE06": -533, "DD-r²SCAN": -550, "r²SCAN": -534}, "(1 0 0)": {"HSE06": -189, "DD-r²SCAN": -199, "r²SCAN": -193}}, "meV_per_%_of_strain_under_uniaxial_stress": {"[1 1 0], [1 0 -1]": {"HSE06": -330, "DD-r²SCAN": -340, "r²SCAN": -330}, "[1 -1 0], [1 0 1]": {"HSE06": -208, "DD-r²SCAN": -214, "r²SCAN": -207}, "[0 1 1]": {"HSE06": 23, "DD-r²SCAN": 23, "r²SCAN": 21}, "[0 1 -1]": {"HSE06": -215, "DD-r²SCAN": -223, "r²SCAN": -216}}}}], "levels": [{"transition": "(+1/0)", "above_the_valence_band_eV": {"HSE06": 2.63, "DD-r²SCAN": 3.12, "r²SCAN": 2.1}, "growth_of_its_distance_from_the_valence_band_meV_per_GPa": {"HSE06": 4, "DD-r²SCAN": 4, "r²SCAN": 4}, "growth_of_its_distance_from_the_conduction_band_meV_per_GPa": {"HSE06": 0, "DD-r²SCAN": 0, "r²SCAN": 0}}, {"transition": "(0/-2)", "above_the_valence_band_eV": {"HSE06": 5.64, "DD-r²SCAN": 6.03, "r²SCAN": 4.91}, "growth_of_its_distance_from_the_valence_band_meV_per_GPa": {"HSE06": 18, "DD-r²SCAN": 19, "r²SCAN": 19}, "growth_of_its_distance_from_the_conduction_band_meV_per_GPa": {"HSE06": -15, "DD-r²SCAN": -15, "r²SCAN": -15}}], "agreement_of_the_methods": "Each of the defect's volumes and slopes has 3 methods. Of the 20 that aren't close to zero, they agree on every sign, and their range is a median 3% of the largest size. They agree on the order of the charges' volumes.", "series_in_HSE06": {"hydrostatic_pressure": {"volume_change_%": [-1.5, 0.0, 1.5], "pressure_GPa": [6.24, 0.0, -5.89], "band_gap_eV": [5.824, 5.805, 5.784], "charge_+1": {"change_in_formation_energy_meV": [160, 0, -156], "the_same_at_the_conduction_band_meV": [179, 0, -177], "mean_distance_from_H_to_its_1_nearest_N_Å": [1.032, 1.035, 1.038], "mean_distance_from_C_to_its_1_nearest_H_Å": [1.253, 1.261, 1.269]}, "charge_0": {"change_in_formation_energy_meV": [182, 0, -179], "mean_distance_from_C_to_its_1_nearest_H_Å": [1.074, 1.074, 1.074], "mean_distance_from_H_to_its_1_nearest_C_Å": [1.074, 1.074, 1.074]}, "charge_-2": {"change_in_formation_energy_meV": [406, 0, -403], "mean_distance_from_H_to_its_1_nearest_C_Å": [1.028, 1.031, 1.033], "mean_distance_from_C_to_its_1_nearest_H_Å": [1.028, 1.031, 1.033]}, "(+1/0)_above_the_valence_band_eV": [2.65, 2.627, 2.605], "(0/-2)_above_the_valence_band_eV": [5.748, 5.636, 5.524]}, "biaxial_strain_on_(0 0 1)_unless_another_is_named": {"strain_%": [-2.0, -1.0, 0.0, 1.0, 2.0], "stress_GPa": [-20.32, -9.8, 0.0, 9.12, 17.6], "volume_change_per_unit_strain": 1.56, "band_gap_eV": [5.566, 5.687, 5.805, 5.522, 5.257], "rise_of_the_valence_top_beyond_its_mean_slope_meV": [110, 52, 0, 95, 186], "what_spin–orbit_coupling_would_add_to_that_rise_meV": [-1, -1, 0, -8, -7], "charge_+1": {"change_in_formation_energy_meV": [435, 215, 0, -70, -146], "the_same_at_the_conduction_band_meV": [196, 98, 0, -352, -693], "mean_distance_from_H_to_its_1_nearest_N_Å": [1.029, 1.032, 1.035, 1.037, 1.04], "mean_distance_from_C_to_its_1_nearest_H_Å": [1.244, 1.252, 1.261, 1.27, 1.28]}, "charge_0": {"change_in_formation_energy_meV": [364, 185, 0, -190, -385], "mean_distance_from_C_to_its_1_nearest_H_Å": [1.073, 1.074, 1.074, 1.074, 1.073], "mean_distance_from_H_to_its_1_nearest_C_Å": [1.073, 1.074, 1.074, 1.074, 1.073]}, "charge_-2": {"plane": ["(1 0 0)", "(1 0 0)", null, "(0 0 1)", "(0 0 1)"], "change_in_formation_energy_meV": [146, 84, 0, -726, -1446], "mean_distance_from_H_to_its_1_nearest_C_Å": [1.03, 1.03, 1.031, 1.033, 1.036], "mean_distance_from_C_to_its_1_nearest_H_Å": [1.03, 1.03, 1.031, 1.033, 1.036]}, "(+1/0)_above_the_valence_band_eV": [2.557, 2.597, 2.627, 2.507, 2.388], "(0/-2)_above_the_valence_band_eV": [5.526, 5.585, 5.636, 5.367, 5.105]}, "uniaxial_stress_along_[1 1 0]_unless_another_is_named": {"strain_%": [-1.0, 0.0, 1.0], "stress_GPa": [-9.84, 0.0, 9.25], "volume_change_per_unit_strain": 0.79, "band_gap_eV": [5.718, 5.805, 5.655], "rise_of_the_valence_top_beyond_its_mean_slope_meV": [53, 0, 47], "what_spin–orbit_coupling_would_add_to_that_rise_meV": [-7, 0, -7], "charge_+1": {"direction": ["[1 1 0]", null, "[1 -1 0]"], "change_in_formation_energy_meV": [35, 0, -137], "the_same_at_the_conduction_band_meV": [-52, 0, -286], "mean_distance_from_H_to_its_1_nearest_N_Å": [1.035, 1.035, 1.037], "mean_distance_from_C_to_its_1_nearest_H_Å": [1.26, 1.261, 1.27]}, "charge_0": {"direction": ["[1 1 0]", null, "[1 -1 0]"], "change_in_formation_energy_meV": [-34, 0, -226], "mean_distance_from_C_to_its_1_nearest_H_Å": [1.074, 1.074, 1.074], "mean_distance_from_H_to_its_1_nearest_C_Å": [1.074, 1.074, 1.074]}, "charge_-2": {"direction": ["[0 1 1]", null, "[1 1 0]"], "change_in_formation_energy_meV": [-132, 0, -431], "mean_distance_from_H_to_its_1_nearest_C_Å": [1.031, 1.031, 1.031], "mean_distance_from_C_to_its_1_nearest_H_Å": [1.031, 1.031, 1.031]}, "(+1/0)_above_the_valence_band_eV": [2.558, 2.627, 2.538], "(0/-2)_above_the_valence_band_eV": [5.587, 5.636, 5.533]}}, "run_times": ["HSE06 relaxation and search for lower states of the perfect supercell, in the DFT code (256 atoms): 29 s on one H200.", "HSE06 relaxation and search for lower states, in the DFT code, 3 runs (257 atoms): 1,671 to 2,381 s each on 8 vCPUs (Intel Xeon).", "HSE06 relaxations and searches for lower states under strain of the perfect supercell, in the DFT code (256 atoms): 44 s on one H100.", "HSE06 relaxations and searches for lower states under strain of the perfect supercell, in the DFT code, 5 runs (256 atoms): 42 to 103 s each on one H200.", "HSE06 relaxations and searches for lower states under strain, in the DFT code, 3 runs (257 atoms): 16,055 to 22,365 s each on 8 vCPUs (Intel Xeon).", "DD-r²SCAN relaxation and search for lower states of the perfect supercell, in the DFT code (256 atoms): 29 s on one H200.", "DD-r²SCAN relaxation and search for lower states, in the DFT code, 3 runs (257 atoms): 34 to 35 s each on one H100.", "r²SCAN relaxation and search for lower states of the perfect supercell, in the DFT code (256 atoms): 100 s on 8 vCPUs (AMD EPYC).", "r²SCAN relaxation and search for lower states, in the DFT code, 3 runs (257 atoms): 203 to 629 s each on 8 vCPUs (AMD EPYC, Intel Xeon)."]}